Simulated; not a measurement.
{"formula": "CdIrCl6", "space_group": "C2", "property": "plasma frequency and Fermi velocity", "method": {"name": "r²SCAN+rVV10", "program": "The DFT code and BoltzTraP2 26.3.1", "known_error": "In our tests on 28 metals, its plasma frequencies missed the measured ones by 13% in the median and were mostly too high, most of all in the magnets Fe and FeSn, at 1.7 and 2.6 times the measured."}, "notes": ["BoltzTraP2 interpolated the bands from 849 irreducible k-points. The sums over the Fermi surface are at 300 K, without spin–orbit coupling. The plasma frequency is Drude's, unscreened. All electrons are taken to have one mean free path λ, which isn't calculated. Correlations that make electrons heavier are left out.", "These are the figures of the magnetic order that is given, and can change much with that order.", "The remaining notes are on the crystal's structure and ground state.", "The ground state's two gaps alone don't show whether spin–orbit coupling has inverted the bands.", "Without a U, r²SCAN+rVV10 can turn an insulating oxide or halide with moments into a metal.", "The magnetic orders were compared without spin–orbit coupling, which is strong on Ir, and can change which is lowest.", "r²SCAN+rVV10 can give a metal moments that are too large, or that the real one lacks, and can choose the wrong order."], "caution": "The crystal's structure or ground state is in some doubt; see the notes after the results.", "values": {"plasma_frequency_eV": 1.07, "rms_fermi_velocity_1e5_m_per_s": 1.37, "resistivity_times_mean_free_path_1e-16_ohm_m2": 62.7, "lowest_plasma_frequency_eV": 0.9, "highest_plasma_frequency_eV": 1.21, "resistivity_times_mean_free_path_along_best_axis_1e-16_ohm_m2": 50.7, "resistivity_times_mean_free_path_along_worst_axis_1e-16_ohm_m2": 89.3, "spin_polarisation_of_current_percent": -100}, "structure": {"cell": {"a": 6.331, "b": 11.017, "c": 5.978, "beta": 110.72}, "sites": [["Cd", "2a", 0, 0, 0], ["Ir", "2a", 0, 0.3306, 0], ["Cl", "4c", 0.2229, 0.3292, 0.7652], ["Cl", "4c", 0.2293, 0.1823, 0.2458], ["Cl", "4c", 0.2273, 0.4806, 0.2436]], "relaxed_in": "r²SCAN+rVV10", "starting_structure": "a guess, made by putting other elements into another crystal's structure, and relaxing or resizing it with learned potentials"}, "ground_state": {"method": "r²SCAN+rVV10", "program": "dft", "energy_above_hull_meV_per_atom": 0, "magnetic_order": "ferromagnetic", "kind_of_order_is_decided_in_this_method": false}, "notes_on_the_results": {"notes": ["The plasma frequency is 1.21 eV at 15° from c, 1.08 along b and 0.90 at 15° from the normal to the bc plane, with a root mean square of 1.07.", "The resistivity times λ is 50.7 × 10⁻¹⁶ Ω m² at 7° from c, 59.1 along b and 89.3 at 7° from the normal to the bc plane, with a harmonic mean of 62.7.", "The mean plasma frequency is 0.03 eV for the majority spin and 1.07 eV for the minority spin, which add in squares. In these sums the two spins have 0.00 and 0.57 states per eV and atom. With one relaxation time, the current's spin polarisation is 100%, in favour of the minority spin.", "The remaining notes are on the crystal's structure and ground state.", "The magnetic order is undecided, since the lowest states are too close to rank with confidence.", "Spin–orbit coupling takes the ground state's largest spin moment from 0.48 to 0.33 μB."]}, "run_times": {"this_property": ["r²SCAN+rVV10 single point with band energies, 5 runs (8 atoms, 640 k-points, spin-polarised): from 33 s (bands at 320 k-points) to 55 s (bands at 849 k-points) on 16 vCPUs (AMD EPYC), summing to 3.4 min.", "BoltzTraP2, band interpolation and Boltzmann transport, 3 runs (8 atoms): from 3 s (5 bands, 125 irreducible k-points) to 5 s (5 bands, 849 irreducible k-points) on 4 vCPUs (Intel Xeon), summing to 11 s.", "Together these used 56 vCPU-minutes."]}}